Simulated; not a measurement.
{"what": "One Ar atom of 75 eV hits bare Si(100), with buckled dimers (p(2×2)), after adding 13.5 F per nm², along the normal, as an ion from a plasma would", "aimed_at": "a point 0.1 Å from the highest Si atom", "series": "Other records change one of the energy, the projectile, the angle, the aim and the surface.", "method": "Born–Oppenheimer dynamics on r²SCAN forces from plane-wave PAW DFT in VASP, at a cutoff of 400 eV, with the PAW files Si_GW, H_GW, F_GW_new and Ar_GW, the Γ point, Gaussian smearing of 0.08 eV and no dipole correction. Our script moved the atoms by velocity Verlet, with a varying time step. The slab was relaxed in r²SCAN, to forces of 0.04 eV/Å, and starts at rest, with no thermal or zero-point motion. The Ar arrives as a neutral atom with 75 eV far from the surface, and stands for an ion that has been neutralised on its way in. The atoms at the slab's back are on weak springs, with friction and a mass of at least 16 daltons, so that they take up the shock as a deep solid would. Atoms over 6.1 Å to the side of the first contact have a weaker friction, which takes up what would have spread sideways, unless the projectile has touched them or they're off their sites. Spin-polarised states are tried as atoms come loose. They're also tried every 70 steps while a bond is broken. From 201 fs on, up to 32 more trials come every four steps while a recoil of B, C, N, O, S, Se, Mo or W that has been torn from its bonds has no moment, or has come back with a high spin (when a lower one is tried), and up to 20 of them every ten steps while a bond is broken and there's no spin. A torn recoil counts as loose. If a trial's state is lower, and the atom or group that gains the moment is loose, that gets the difference back as motion, having been pulled back by too high a state. Otherwise the difference is lost. Whatever comes clear of the slab is taken out of the cell, and its energy is corrected for the rest of its way by calculating it and the slab apart. The run ends 60 fs after the last atom had 1 eV or was on its way out, or at a limit of time or steps. It goes on for up to 510 fs after the hardest collision while a halogen, or a projectile heavier than He, is driven in and most of the energy is potential, since it may then rebound. If a bond has changed, an atom other than H is over 2 Å from its place, or the slab has gained or lost an atom, it's then relaxed with its back held, which is a sudden quench. Any fall to another spin state that VASP made by itself, between trials, counts in the total's error.", "surface": "The slab was cut from the bulk crystal, with 7 atomic layers and an H-capped back. The lowest 2 layers and their H are held. The p(2×2) buckling stands in for the real face's closely related c(4×2). The modified layer is the lowest of 15,369 structures that a search on learned potentials tried, of which r²SCAN+rVV10 in our DFT code relaxed and ranked the best. It needn't be the form that a plasma leaves. For this impact it was repeated sideways, to 2 times the area. The cell is Si₁₁₂F₃₂H₃₂, over 236 Å², and 10.9 Å thick. Here only 64 atoms count as its back, and the rest are free. Before the impact, as judged by distance, 32 of the cell's 32 F atoms are already bonded to the host (as 4 SiF, 8 SiF₂ and 4 SiF₃).", "known_errors": "This is one trajectory, and no yield or mean. The first collision changes smoothly with the aim and the energy, but what leaves and what damage stays can change wholly with a shift of a few tenths of an Å, as a real surface's vibrations would bring. The surface is undamaged, where one under a plasma is soon disordered. The electrons stay in their ground state, so an ion's neutralisation energy and any heating of the electrons are left out. Along the part of its path that lies no more than 1 Å outside the slab, Lindhard and Scharff's formula puts the projectile's loss to them at 0.7 eV (under 1% of its energy), which is only a rough guide for so slow an atom. The usual cells' sizes and frictions were tested with the learned potential NEP89 and a ZBL repulsion, on 780 impacts of Ar at 25 to 75 eV on 13 surfaces, against cells of about 800 to 1,500 atoms, which for the amorphous ones were wider but no deeper. The projectile's fate was the same in 97%, and the energy that it kept differed by a mean 0.4% of the impact's. Where either cell lost an atom off its top, both lost as many in about 70%. The counts of broken bonds differed by 28% of their mean. This sort of impact hasn't been checked against measurements.", "depths": "Depths count down from the host's top, which is the highest atom of its own elements in the slab at rest, outside any loose molecule, and are negative above that. Bonds are judged by distance.", "first_atoms_near_the_line_of_flight_in_r²SCAN": [{"atom": "F", "depth_Å": -0.78, "off_the_line_by_Å": 1.3, "bonded_to": "1 Si", "its_shortest_bond_Å": 1.6, "Bader_charge_e": -0.83}, {"atom": "F", "depth_Å": -0.59, "off_the_line_by_Å": 1.5, "bonded_to": "1 Si", "its_shortest_bond_Å": 1.59, "Bader_charge_e": -0.83}, {"atom": "Si", "depth_Å": 0.0, "off_the_line_by_Å": 0.1, "bonded_to": "2 Si and 2 F", "its_shortest_bond_Å": 1.59, "Bader_charge_e": 1.69}, {"atom": "Si", "depth_Å": 2.37, "off_the_line_by_Å": 0.18, "bonded_to": "4 Si", "its_shortest_bond_Å": 2.33}], "outcome_in_r²SCAN": "The Ar is reflected, and keeps 1.37 eV (1.8% of its energy). Nothing else leaves within 453 fs. Once relaxed, atoms of the slab that have moved by over 1 Å: 6 Si and 7 F (the deepest began 4.9 Å beneath the host's top), of which 2 took a like atom's place. The furthest move is 3.39 Å. Bonds between its remaining atoms that are broken: 7 Si–Si and 3 Si–F. New ones: 7 Si–Si and 3 Si–F (1.58 to 2.46 Å).", "the_trajectory_in_r²SCAN": {"fs": 453, "steps": 212, "the_projectile's_greatest_depth_Å": -0.83, "its_closest_approaches_Å": {"F": 1.59, "Si": 1.27}, "falls_to_a_lower_electronic_state": ["0.26 eV at 58 fs", "0.01 eV at 278 fs"], "what_came_clear": [{"what": "Ar", "through": "the top", "clear_after_fs": 115, "kinetic_energy_far_away_eV": 1.37, "degrees_from_the_normal": 22, "turned_by_degrees": 158, "cost_of_the_rest_of_its_way_when_taken_out_eV": 0.02}], "greatest_kinetic_energy_of_one_of_the_slab's_atoms_eV": {"Si": {"in_the_trajectory": 44.13, "from_a_head-on_collision_of_two_free_atoms": 72.72}, "F": {"in_the_trajectory": 8.12, "from_a_head-on_collision_of_two_free_atoms": 65.53}}, "where_the_energy_is_at_the_end_eV": {"the_motion_of_all_that_left": 1.37, "the_motion_of_all_that_stayed": 10.73, "potential_energy": 16.72, "taken_up_by_friction": 45.93, "lost_in_changes_of_electronic_state": 0.27, "lost_by_the_total's_error": -0.01}, "some_steps": {"columns": ["fs", "the projectile's depth, Å", "its kinetic energy, eV", "its nearest atom, Å", "the slab's kinetic energy, eV", "the potential energy, eV"], "rows": [[0.7, -3.75, 75.03, "F 3.23", 0.0, -0.03], [4.1, -3.1, 74.85, "F 2.65", 0.0, 0.16], [7.5, -2.45, 73.09, "F 2.12", 0.02, 1.89], [11.0, -1.82, 64.47, "F 1.71", 0.6, 9.88], [15.4, -1.15, 23.57, "Si 1.27", 14.67, 36.94], [34.8, -0.85, 1.11, "Si 2.33", 59.32, 14.37], [59.1, -1.2, 1.29, "F 2.27", 32.98, 27.88], [84.3, -1.77, 1.39, "F 2.79", 16.93, 29.75], [109.9, -2.39, 1.4, "F 3.60", 11.45, 32.88], [150.9, null, null, null, 10.73, 29.48], [439.7, null, null, null, 10.51, 17.35]]}}, "the_hardest_collision": {"about": "The step with the greatest force on the projectile, before anything had left. Its potential energy counts from the slab at rest and the projectile far away, and is a single point in each method on r²SCAN's structures. ", "fs": 15.4, "depth_Å": -1.15, "nearest_atom": "Si", "distance_Å": 1.27, "r²SCAN_force_eV_per_Å": 122.6, "the_projectile's_kinetic_energy_eV": 23.57, "potential_energy_eV": {"r²SCAN": 36.94, "r²SCAN+rVV10": 36.8, "PBEsol": 35.79, "RPBE": 37.44}, "the_methods'_spread": "1.65 eV, which is 2% of the impact's energy"}, "afterwards": {"about": "The slab was relaxed in r²SCAN to forces of 0.07 eV/Å, which can leave a few tenths of an eV of strain. The lasting energy is that of this slab, and of each atom or group that was taken out, relaxed and at rest, over the untouched slab's and the free projectile's. The other methods' are single points on r²SCAN's structures. One k-point couples the damage to its periodic images, so each method's value includes +0.45 eV, by which a shifted 2×2 mesh changes r²SCAN's on the same structures.", "lasting_energy_eV (negative is downhill)": {"r²SCAN": 6.28, "r²SCAN+rVV10": 6.25, "PBEsol": 5.55, "RPBE": 6.14}, "methods_on_its_sign": "they agree", "starting_places_with_no_like_atom_within_1_Å": "5 Si and 6 F", "the_furthest_moves_of_over_1_Å": ["F from 2.97 0.66 -1.01 to 0.46 2.85 -1.62", "Si from -0.09 -0.03 0.00 to -0.27 -0.11 -2.76", "Si from -0.17 -0.07 -2.37 to -1.03 0.50 -4.85", "F from -0.86 1.23 0.59 to -1.03 3.47 0.35", "F from -0.97 4.36 0.53 to -0.87 5.88 0.98", "F from 1.13 2.60 -0.54 to 2.08 1.72 0.00", "Si from 1.05 -3.25 -0.78 to 1.56 -2.42 -0.21", "F from -3.47 1.03 0.39 to -2.65 0.59 -0.21", "Si from -1.14 1.74 -3.52 to -0.51 2.19 -2.75", "Si from -1.03 -2.13 -0.19 to -0.62 -2.99 -0.70"]}, "tests": [{"test": "The whole impact again in PBEsol, on the slab relaxed in that at the same lattice", "note": "This one first stopped at 316 fs, and was continued in case a displaced atom had been slow only at its turning point.", "outcome": "The Ar is reflected, and keeps 1.10 eV (1.5% of its energy). Nothing else leaves within 528 fs. Once relaxed, atoms of the slab that have moved by over 1 Å: 4 Si and 6 F (the deepest began 2.4 Å beneath the host's top). The furthest move is 2.75 Å. Bonds between its remaining atoms that are broken: 3 Si–F and 2 Si–Si. New ones: 5 Si–Si and 3 Si–F (1.60 to 2.58 Å).", "the_projectile's_greatest_depth_Å": -0.79, "the_fastest_recoil_eV": 44.55}, {"test": "The whole impact again in RPBE, on the slab relaxed in that at the same lattice", "note": "This one reached its limit at 700 fs, and was continued while something was on its way out, for up to half as long again.", "outcome": "The Ar is reflected, and keeps 1.50 eV (2.0% of its energy). Knocked off the top: SiF₂. Once relaxed, atoms of the slab that have moved by over 1 Å: 4 Si and 6 F (the deepest began 6.4 Å beneath the host's top), of which 1 took a like atom's place. The furthest move is 3.10 Å. Bonds between its remaining atoms that are broken: 4 Si–Si and 1 Si–F. New ones: 7 Si–Si and 2 Si–F (1.62 to 2.73 Å).", "the_projectile's_greatest_depth_Å": -0.81, "the_fastest_recoil_eV": 43.71}], "starting_structure": {"about": "36 atoms at and beneath the first contact, relaxed in r²SCAN. All places are in Cartesian Å, with x and y from the aim, and z from the host's top. The line of flight crosses x = y = 0 at z = 0.00.", "cell": [[10.872, 10.872, 0.0], [-10.872, 10.872, 0.0], [0.0, 0.0, 24.9]], "r²SCAN_gap_on_these_k-points_eV": 1.62, "atoms": ["F -1.68 -3.01 0.98", "F 3.28 2.53 0.93", "F 1.29 -0.11 0.78", "F 1.56 -3.60 0.70", "F -0.86 1.23 0.59", "F -0.97 4.36 0.53", "F 4.32 -0.94 0.50", "F -3.47 1.03 0.39", "F 2.15 4.71 0.37", "F 4.20 -4.02 0.35", "Si -0.09 -0.03 0.00", "Si -1.03 -2.13 -0.19", "Si 2.54 3.30 -0.23", "F -4.46 -3.15 -0.53", "F 1.13 2.60 -0.54", "Si 1.05 -3.25 -0.78", "F -2.50 -4.98 -0.81", "Si -4.03 1.87 -0.85", "Si -1.37 4.74 -0.96", "F 2.97 0.66 -1.01", "Si 3.97 -0.62 -1.02", "Si 2.79 -2.31 -2.12", "Si -2.49 3.08 -2.14", "Si 0.28 -4.99 -2.16", "Si -5.19 0.40 -2.23", "Si 3.51 3.65 -2.31", "Si -1.87 -1.82 -2.35", "Si -0.17 -0.07 -2.37", "Si -3.75 -0.93 -3.48", "Si -1.14 1.74 -3.52", "Si -1.04 -3.63 -3.59", "Si 1.58 -0.97 -3.61", "Si 0.27 3.14 -4.81", "Si 2.95 0.48 -4.86", "Si -2.50 0.44 -4.92", "Si 0.29 -2.33 -5.00"]}, "run_times": ["r²SCAN relaxation in VASP (176 atoms): 3,871 s on 32 vCPUs (AMD EPYC).", "single points of a free atom or molecule in VASP, in several spin states (r²SCAN) (1 atoms): 32 s on 16 vCPUs (AMD EPYC).", "a leg of a r²SCAN trajectory in VASP, 7 runs (177 atoms): 2,095 to 7,700 s each on 32 vCPUs (AMD EPYC, Intel Xeon).", "r²SCAN relaxation in VASP, after an impact (176 atoms): 13,335 s on 32 vCPUs (AMD EPYC).", "single points in VASP (r²SCAN, r²SCAN+rVV10, PBEsol, RPBE), 3 runs (176 to 177 atoms): 600 to 1,102 s each on 32 vCPUs (AMD EPYC).", "single points of a free atom or molecule in VASP, in several spin states (r²SCAN, r²SCAN+rVV10, PBEsol, RPBE) (1 atoms): 54 s on 16 vCPUs (AMD EPYC).", "single point in VASP (r²SCAN), 2 runs (176 atoms): 701 to 2,476 s each on 32 vCPUs (AMD EPYC).", "r²SCAN single point in VASP, with Bader's charges by critic2 (176 atoms): 1,008 s on 32 vCPUs (AMD EPYC).", "PBEsol relaxation in VASP (176 atoms): 1,102 s on 32 vCPUs (AMD EPYC).", "single points of a free atom or molecule in VASP, in several spin states (PBEsol) (1 atoms): 13 s on 16 vCPUs (AMD EPYC).", "a leg of a PBEsol trajectory in VASP, 5 runs (177 atoms): 2,105 to 7,354 s each on 32 vCPUs (AMD EPYC, Intel Xeon).", "PBEsol relaxation in VASP, after an impact, 2 runs (176 atoms): 3,976 to 6,081 s each on 32 vCPUs (AMD EPYC, Intel Xeon).", "RPBE relaxation in VASP (176 atoms): 1,746 s on 32 vCPUs (AMD EPYC).", "single points of a free atom or molecule in VASP, in several spin states (RPBE), 2 runs (1 to 3 atoms): 24 to 29 s each on 16 vCPUs (AMD EPYC, Intel Xeon).", "a leg of a RPBE trajectory in VASP, 6 runs (177 atoms): 591 to 7,359 s each on 32 vCPUs (AMD EPYC, Intel Xeon).", "RPBE relaxation in VASP, after an impact (173 atoms): 2,370 s on 32 vCPUs (AMD EPYC)."]}